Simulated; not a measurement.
{"series": "Paramagnetic pairs with a vacancy of Si in 3C-SiC, at the charge +1", "what_changes": "its partner (a small v is a vacancy)", "about": "These values are gathered from the members' own records, and the series may have further members that aren't given here. A pair of members is compared in the methods that have both. The methods disagree on it if two put it in opposite orders, each by more than any stated margin, and it's otherwise too close to tell if one is within that margin. Signs are counted likewise. A percentage is null where the mean size is within the margin. Agreement between methods doesn't show that they're right.", "quantities": [{"quantity": "the principal hyperfine coupling of ¹³C, for the shell and along the axis where it's largest in HSE06, in MHz", "methods_and_checks": ["These are calculated by DFT in VASP, in HSE06, a dielectric-dependent PBE0, r²SCAN and PBEsol, all at HSE06's static structure, with no spin–orbit coupling. Even in the hybrids, a small isotropic part can be off by tens of per cent or more for that reason, as each record's tests on radicals show. Each cell has one k-point. For the same spin density a coupling goes as 1/S. Against measured couplings, HSE06's median error in size was 7% for nuclei other than transition-metal guests' own, which passed our check, and 39% for those, which missed it: d³ and d⁵ ions were too small, and the d⁷ and d⁸ ions of Co, Ni and Cu too large."], "members": [{"member": "O_C, S = 3/2", "note": "another state is lower; its own record has a further note", "HSE06": 77.8, "DD-PBE0": 74.6, "r²SCAN": 95.9}, {"member": "v_C, S = 3/2", "note": "another state is lower; its own record has a further note", "HSE06": 78.5, "DD-PBE0": 75.4, "r²SCAN": 96.7}]}, {"quantity": "the principal hyperfine coupling of ²⁹Si, for the shell and along the axis where it's largest in HSE06, in MHz", "methods_and_checks": ["These are calculated by DFT in VASP, in HSE06, a dielectric-dependent PBE0, r²SCAN and PBEsol, all at HSE06's static structure, with no spin–orbit coupling. Even in the hybrids, a small isotropic part can be off by tens of per cent or more for that reason, as each record's tests on radicals show. Each cell has one k-point. For the same spin density a coupling goes as 1/S. Against measured couplings, HSE06's median error in size was 7% for nuclei other than transition-metal guests' own, which passed our check, and 39% for those, which missed it: d³ and d⁵ ions were too small, and the d⁷ and d⁸ ions of Co, Ni and Cu too large."], "members": [{"member": "O_C, S = 3/2", "note": "another state is lower; its own record has a further note", "HSE06": 11.4, "DD-PBE0": 10.5, "r²SCAN": 11.4}, {"member": "v_C, S = 3/2", "note": "another state is lower; its own record has a further note", "HSE06": 11.3, "DD-PBE0": 10.3, "r²SCAN": 11.3}]}]}